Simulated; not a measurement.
{"material": "P6₄22 TaSi₂(0001) on Fm-3m Li₂Se(111)", "family": "metals on semiconductors and insulators", "design": {"substrate": "Li2Se", "film": "TaSi2", "fit": 1}, "method": "One abrupt interface between two stoichiometric slabs in vacuum, at 0 K, with the film strained to the substrate. Each crystal was relaxed beforehand in r²SCAN+rVV10 in VASP. The learned potential PET-MAD ranked its faces and endings, and with D3 chose the arrangement, and but for a ferromagnet set the film's thinning and inner displacements and each slab's far face, which DFT holds as they are. r²SCAN+rVV10 in our DFT code (PAW, 480 eV, dipole correction) relaxed up to 6 Å on each side of the interface, and the same atoms of each slab alone, for up to three pairs of endings. The values are those of the pair with the highest work of separation less what its two cuts cost in the potential. Band edges are those of the unstrained bulk crystals in HSE06, plus any spin–orbit shift from r²SCAN in VASP, lined up by the atoms' potentials in each slab's middle, and followed to the interface along any field there.", "check_against_measurements": {"summary": "The barriers were compared with published measurements on 249 pairs, whatever face was measured and with a pair's two barriers related by its measured gap, and were 0.45 eV off for electrons and 0.53 for holes (root mean square), with the largest misses on wide gaps. Their differences between two substrates under one metal beat predicting none, though for electrons only narrowly without the gaps of over 5 eV, but those between two metals on one substrate didn't: they were 0.44 eV off against 0.38, though 70% of those measured at 0.2 eV or more had the right sign. The works were compared with those of 62 pairs, mostly from liquid drops on ceramics or glass and then raised by 28% (the median by which the solid metals' calculated surface energies exceed their liquids' measured surface tensions), and were 0.76 J/m² too high on average, most of all on nitrides, SiC and diamond, and their differences were worse than predicting none (1.04 against 0.54 J/m²). The dipole is unchecked. Where two metals' barriers were calculated to differ by 0.65 eV or more, the measured difference was typically a third of that, so a ranking of metals is the calculation's, and may not hold in real contacts. The 25 electron barriers that were calculated at 0.6 eV or less, with 1.5 eV or more for holes, were 0.5 eV too low on average. About a fifth of the library was added after this comparison: most of its magnets, ordered alloys and semimetals, every crystal of over 24 atoms, and those with Pr, Nd or a noble gas. Eleven electron barriers with those metals, seven of them Cr's, were then 0.77 eV off, or 0.43 without Cr on BN, which was 2.2 eV too low. Three more were stopped unfinished.", "properties": {"electron barrier": {"bar": "missed, with an error in a change of substrate of 0.63 eV, against a bar of 0.40 and 1.31 for predicting no change", "least_change_taken_as_resolved": "0.65 eV"}, "hole barrier": {"bar": "missed, with an error in a change of substrate of 0.80 eV, against a bar of 0.40 and 1.71 for predicting no change", "least_change_taken_as_resolved": "0.8 eV"}}, "failed": {"a barrier's change between two metals on one substrate": "an error of 0.44 eV, against a bar of 0.40 and 0.38 for predicting no change", "work of separation": "an error in a change of 1.04 J/m², against a bar of 0.45 and 0.54 for predicting no change"}}, "known_limit": "Against measurements of liquid metals on crystals with a gap, this method's works of separation did worse than predicting no change. They are those of ideal, clean faces, and can be many times the measured ones, above all on diamond, SiC and nitrides. Our DFT code often warns that a k-mesh, which is shifted off Γ, lacks the crystal's symmetry. For 107 bulk crystals with that warning, the HSE06 gaps were within 0.1 eV of VASP's. Its effect on the slabs is untested.", "warnings": ["Nothing tests whether the two crystals would react, or whether this interface could be grown. Other faces, endings or oxygen contents can give very different values."], "substrate": {"formula": "Li2Se", "space_group": "Fm-3m", "lattice_lengths_A": [5.954, 5.954, 5.954], "face": "(111)", "cells_in_the_ending": 1, "outer_planes_before_relaxing": "Li, Se at 0.9 Å, Li at 1.7 Å", "hse06_gap_eV": 3.68, "spin_orbit_coupling_included": true, "bare_ionisation_energy_eV": 4.89, "bare_electron_affinity_eV": 1.22}, "film": {"formula": "TaSi2", "space_group": "P6_422", "lattice_lengths_A": [4.767, 4.767, 6.553], "face": "(0001)", "cells_in_the_ending": 1, "outer_planes_before_relaxing": "TaSi₂, TaSi₂ at 2.2 Å", "bare_work_function_eV": 4.39}, "fit": "3 cells of TaSi₂(0001) on 4 of Li₂Se(111), with [01-10] along [10-1], in 61.4 Å² and 126 atoms; the film is strained by +2.0% and +2.0% in the plane and −0.6% along its normal", "values": {"electron_barrier_eV": 1.34, "hole_barrier_eV": 2.33, "work_of_separation_J_per_m2": 0.72, "shortest_distance_across_A": 2.52, "interface_dipole_eV": 1.83}, "standard_errors": {}, "definitions": {"electron_barrier_eV": "The substrate's conduction edge less the Fermi level.", "hole_barrier_eV": "The Fermi level less the substrate's valence edge.", "work_of_separation_J_per_m2": "The energy to part the interface into two relaxed slabs, with the film still strained.", "shortest_distance_across_A": "The shortest distance between an atom of the substrate and one of the film.", "interface_dipole_eV": "How far joining raises the film's levels against the substrate's, from where a common vacuum level puts them."}, "search": ["the learned potential PET-MAD, with D3's dispersion, relaxed 32 placings, and has a work of separation of 1.01 J/m² for this one", "Li₂Se ends, before relaxing and in one cell of its face, in Li, Se at 0.9 Å, Li at 1.7 Å", "TaSi₂ ends, before relaxing and in one cell of its face, in TaSi₂, TaSi₂ at 2.2 Å"], "other_endings": [], "bonding": "shortest distance across 2.52 Å (Si–Li, the film's atom first); contacts within 1.17 times their covalent radii and 0.7 Å of both atoms' shortest: Si–Li 6.5 per nm² at 2.52–2.72 Å, Ta–Li 4.9 per nm² at 2.93–2.98 Å, Ta–Se 3.3 per nm² at 3.18–3.29 Å", "structure": {"cell_A": [[8.42, 0.0, 0.0], [-4.21, 7.292, 0.0], [0.0, 0.0, 44.8]], "symbols": "Li Se Li Li Se Li Li Se Li Li Se Li Li Se Li Li Se Li Li Se Li Li Se Li Li Se Li Li Se Li Li Se Li Li Se Li Li Se Li Li Se Li Li Se Li Li Se Li Li Se Li Li Se Li Li Se Li Li Se Li Li Se Li Li Se Li Li Se Li Li Se Li Ta Si Si Ta Si Si Ta Si Si Ta Si Si Ta Si Si Ta Si Si Ta Si Si Ta Si Si Ta Si Si Ta Si Si Ta Si Si Ta Si Si Ta Si Si Ta Si Si Ta Si Si Ta Si Si Ta Si Si Ta Si Si", "substrate_atoms": 72, "positions_from_the_learned_potential_A": [[0.0, 0.0, 6.52], [2.11, 1.22, 7.19], [0.0, 2.44, 8.09], [2.1, 1.21, 9.78], [-0.0, 2.43, 10.65], [0.0, 0.0, 11.5], [0.0, 2.43, 13.21], [0.0, 0.0, 14.07], [2.1, 1.22, 14.93], [0.0, 0.0, 16.65], [2.1, 1.22, 17.51], [0.0, 2.43, 18.37], [2.1, 1.22, 20.09], [0.02, 2.38, 20.94], [4.23, 7.24, 21.83], [-0.03, 2.46, 23.45], [4.34, 7.02, 24.57], [2.09, 1.2, 25.1], [-2.1, 3.65, 6.52], [0.0, 4.86, 7.19], [-2.1, 6.08, 8.09], [-0.0, 4.86, 9.78], [-2.11, 6.08, 10.65], [-2.1, 3.65, 11.5], [-2.1, 6.08, 13.21], [-2.1, 3.65, 14.07], [0.0, 4.86, 14.93], [-2.1, 3.65, 16.65], [-0.0, 4.86, 17.51], [-2.1, 6.08, 18.37], [-0.0, 4.86, 20.09], [-2.08, 6.11, 20.93], [6.32, 3.64, 21.6], [-2.14, 6.02, 23.41], [6.3, 3.64, 24.02], [-0.35, 5.0, 25.14], [4.21, 0.0, 6.52], [6.32, 1.22, 7.19], [4.21, 2.44, 8.09], [6.31, 1.21, 9.78], [4.21, 2.43, 10.65], [4.21, 0.0, 11.5], [4.21, 2.43, 13.21], [4.21, 0.0, 14.07], [6.32, 1.22, 14.93], [4.21, 0.0, 16.65], [6.32, 1.22, 17.51], [4.21, 2.43, 18.37], [6.32, 1.22, 20.09], [4.16, 2.44, 20.94], [4.24, 0.04, 21.84], [4.24, 2.43, 23.44], [4.37, 0.24, 24.6], [6.57, 1.4, 25.09], [2.11, 3.65, 6.52], [4.21, 4.86, 7.19], [2.11, 6.08, 8.09], [4.21, 4.86, 9.78], [2.1, 6.08, 10.65], [2.1, 3.65, 11.5], [2.1, 6.08, 13.21], [2.1, 3.65, 14.07], [4.21, 4.86, 14.93], [2.1, 3.65, 16.65], [4.21, 4.86, 17.51], [2.1, 6.08, 18.37], [4.21, 4.86, 20.09], [2.1, 6.07, 21.05], [2.04, 3.66, 21.82], [2.1, 6.07, 23.72], [1.78, 3.68, 24.65], [4.25, 4.54, 25.13], [7.04, 0.01, 38.16], [4.29, 4.9, 38.27], [5.57, 2.41, 38.28], [-1.39, 2.44, 36.1], [1.38, 7.24, 36.09], [0.06, 0.06, 36.09], [4.93, 1.22, 33.94], [2.06, 6.08, 33.94], [-0.63, 1.22, 33.94], [7.03, 0.01, 31.76], [4.28, 4.82, 31.78], [5.59, 2.49, 31.79], [-1.39, 2.46, 29.66], [1.38, 7.25, 29.61], [0.04, 0.07, 29.6], [4.87, 1.16, 27.47], [2.12, 6.14, 27.49], [7.68, 1.25, 27.47], [2.83, 2.44, 38.16], [4.29, 0.04, 38.27], [1.36, 4.84, 38.28], [2.82, 4.87, 36.1], [1.38, 2.38, 36.09], [4.27, 2.49, 36.09], [0.72, 3.65, 33.94], [2.06, 1.22, 33.94], [3.58, 3.65, 33.94], [2.82, 2.43, 31.76], [0.06, 7.24, 31.79], [1.39, 4.92, 31.79], [2.83, 4.86, 29.66], [1.36, 2.41, 29.63], [4.29, 2.47, 29.62], [0.79, 3.65, 27.47], [2.1, 1.27, 27.58], [3.6, 3.61, 27.5], [-1.38, 4.87, 38.16], [0.08, 2.47, 38.27], [-2.85, 7.27, 38.28], [2.82, 0.0, 36.1], [5.6, 4.81, 36.09], [0.06, 4.92, 36.09], [-3.49, 6.08, 33.94], [6.27, 3.65, 33.94], [-0.63, 6.08, 33.94], [-1.39, 4.86, 31.76], [0.05, 2.38, 31.8], [1.37, 0.06, 31.79], [-1.39, 7.28, 29.67], [5.6, 4.81, 29.57], [0.07, 4.9, 29.61], [-3.52, 6.15, 27.47], [-2.07, 3.69, 27.36], [-0.69, 5.99, 27.51]], "relaxed_positions_A": [[0.0, 0.0, 6.52], [2.11, 1.22, 7.19], [0.0, 2.44, 8.09], [2.1, 1.21, 9.78], [-0.0, 2.43, 10.65], [0.0, 0.0, 11.5], [0.0, 2.43, 13.21], [0.0, 0.0, 14.07], [2.1, 1.22, 14.93], [0.0, 0.0, 16.65], [2.1, 1.22, 17.51], [0.0, 2.43, 18.37], [2.1, 1.22, 20.09], [-0.0, 2.4, 20.94], [4.23, 7.24, 21.85], [-0.03, 2.42, 23.5], [4.31, 7.11, 24.48], [2.08, 1.22, 25.15], [-2.1, 3.65, 6.52], [0.0, 4.86, 7.19], [-2.1, 6.08, 8.09], [-0.0, 4.86, 9.78], [-2.11, 6.08, 10.65], [-2.1, 3.65, 11.5], [-2.1, 6.08, 13.21], [-2.1, 3.65, 14.07], [0.0, 4.86, 14.93], [-2.1, 3.65, 16.65], [0.0, 4.86, 17.51], [-2.1, 6.08, 18.37], [0.0, 4.86, 20.09], [-2.08, 6.1, 20.93], [6.31, 3.65, 21.69], [-2.06, 6.08, 23.5], [6.28, 3.65, 24.17], [-0.22, 5.0, 25.23], [4.21, 0.0, 6.52], [6.32, 1.22, 7.19], [4.21, 2.44, 8.09], [6.31, 1.21, 9.78], [4.21, 2.43, 10.65], [4.21, 0.0, 11.5], [4.21, 2.43, 13.21], [4.21, 0.0, 14.07], [6.32, 1.22, 14.93], [4.21, 0.0, 16.65], [6.32, 1.22, 17.51], [4.21, 2.43, 18.37], [6.32, 1.22, 20.09], [4.17, 2.44, 20.95], [4.24, 0.04, 21.86], [4.16, 2.44, 23.52], [4.28, 0.14, 24.52], [6.5, 1.2, 25.04], [2.11, 3.65, 6.52], [4.21, 4.86, 7.19], [2.11, 6.08, 8.09], [4.21, 4.86, 9.78], [2.1, 6.08, 10.65], [2.1, 3.65, 11.5], [2.1, 6.08, 13.21], [2.1, 3.65, 14.07], [4.21, 4.86, 14.93], [2.1, 3.65, 16.65], [4.21, 4.86, 17.51], [2.1, 6.08, 18.37], [4.21, 4.86, 20.09], [2.1, 6.07, 21.0], [2.04, 3.66, 21.85], [2.07, 6.05, 23.64], [1.88, 3.66, 24.55], [4.15, 4.67, 25.13], [7.12, 0.07, 38.29], [4.37, 4.96, 38.4], [5.65, 2.48, 38.41], [-1.3, 2.5, 36.22], [1.47, 7.3, 36.22], [0.14, 0.13, 36.22], [5.01, 1.28, 34.07], [2.14, 6.15, 34.06], [-0.54, 1.28, 34.07], [7.11, 0.07, 31.88], [4.37, 4.86, 31.9], [5.68, 2.55, 31.88], [-1.32, 2.52, 29.71], [1.44, 7.26, 29.68], [0.16, 0.13, 29.75], [5.04, 1.3, 27.62], [2.17, 6.2, 27.52], [7.86, 1.11, 27.56], [2.91, 2.5, 38.29], [4.37, 0.1, 38.4], [1.44, 4.91, 38.41], [2.91, 4.93, 36.22], [1.47, 2.44, 36.22], [4.35, 2.56, 36.22], [0.8, 3.71, 34.07], [2.14, 1.29, 34.06], [3.67, 3.71, 34.07], [2.91, 2.49, 31.87], [0.15, 7.3, 31.89], [1.46, 4.99, 31.91], [2.91, 4.94, 29.75], [1.44, 2.41, 29.72], [4.39, 2.6, 29.7], [0.91, 3.65, 27.57], [2.33, 1.41, 27.65], [3.71, 3.71, 27.54], [-1.3, 4.93, 38.29], [0.16, 2.53, 38.4], [-2.77, 7.34, 38.41], [2.91, 0.07, 36.22], [5.68, 4.87, 36.22], [0.14, 4.99, 36.22], [-3.41, 6.14, 34.07], [6.35, 3.72, 34.06], [-0.54, 6.14, 34.07], [-1.3, 4.93, 31.89], [0.13, 2.44, 31.89], [1.46, 0.13, 31.9], [-1.3, 7.34, 29.75], [5.64, 4.87, 29.71], [0.2, 4.99, 29.74], [-3.57, 6.18, 27.6], [-1.64, 3.03, 26.93], [-1.18, 5.3, 27.76]], "largest_force_eV_per_A": 0.068}, "run_times": ["structure search with the learned potential PET-MAD and D3 (126 atoms): 143 s on 16 vCPUs (AMD EPYC).", "r²SCAN+rVV10 potentials and edges of a bulk crystal in our DFT code (3 atoms): 9 s on 16 vCPUs (AMD EPYC).", "HSE06 band edges of a bulk crystal in our DFT code (3 atoms): 5 s on 16 vCPUs (AMD EPYC).", "r²SCAN+rVV10 relaxation of a slab in our DFT code, 3 runs (54 to 126 atoms): 52 to 326 s each on 16 vCPUs (AMD EPYC, Intel Xeon).", "r²SCAN+rVV10 single point of a slab in our DFT code, 3 runs (54 to 126 atoms): 62 to 349 s each on 16 vCPUs (AMD EPYC)."]}